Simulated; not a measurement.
{"material": "Fm-3m SrSe(100) on Fm-3m Na₂Te(111)", "family": "junctions of semiconductors and insulators", "design": {"substrate": "Na2Te", "film": "SrSe", "fit": 1}, "method": "One abrupt interface between two stoichiometric slabs in vacuum, at 0 K, with the film strained to the substrate. Indices are on the axes of each space group's standard setting. Each crystal was relaxed beforehand in r²SCAN+rVV10 in VASP. The learned potential PET-MAD ranked its faces and endings, and with D3 chose the arrangement, and but for magnetic metals and some other magnets set the film's thinning and inner displacements and each slab's far face, which DFT holds as they are. r²SCAN+rVV10 in our DFT code (PAW, 480 eV, dipole correction) relaxed up to 6 Å on each side of the interface, and the same atoms of each slab alone, for up to three pairs of endings. The values are those of the pair with the highest work of separation less the cost of its two cuts, which is the potential's less what the bare slabs gain in DFT. Band edges are those of the unstrained bulk crystals in HSE06, plus any spin–orbit shift from r²SCAN in VASP, lined up by the atoms' potentials in each slab's middle, and followed to the interface along any field there.", "check_against_measurements": {"summary": "The valence offsets were compared with published measurements on 103 pairs, whatever face was measured, and the conduction offsets on 40, many of them derived from measured gaps. They were 0.91 and 0.93 eV off (root mean square). Half of the valence offsets were within 0.38 eV, but 19 missed by over 1 eV, and the worst by 3.9 eV. Sorted afterwards, those with a face that is said to be made neutral by a partly filled plane, or with a warning of a field, did no better than predicting no change, and those with a gap of over 6 eV were about 1.2 eV off. The work and the dipole are unchecked. About a fifth of the library was added after this comparison: most of its magnets, ordered alloys and semimetals, every crystal of over 24 atoms, and those with Pr, Nd or a noble gas.", "properties": {"valence offset": {"bar": "missed, with a mean error in a change of 0.92 eV, against a bar of 0.35 and 1.76 for predicting no change", "least_change_taken_as_resolved": "0.95 eV"}, "conduction offset": {"bar": "missed, with a mean error in a change of 0.70 eV, against a bar of 0.35 and 1.42 for predicting no change", "least_change_taken_as_resolved": "0.95 eV"}}}, "known_limit": "Our DFT code often warns that a k-mesh, which is shifted off Γ, lacks the crystal's symmetry. For 107 bulk crystals with that warning, the HSE06 gaps were within 0.1 eV of VASP's. Its effect on the slabs is untested.", "warnings": ["Nothing tests how far the two crystals would react in time, or whether this interface could be grown. Other faces, endings or oxygen contents can give very different values."], "substrate": {"formula": "Na2Te", "space_group": "Fm-3m", "lattice_lengths_A": [7.223, 7.223, 7.223], "face": "(111)", "cells_in_the_ending": 1, "outer_planes_before_relaxing": "Na, Te at 1.0 Å, Na at 2.1 Å", "on_the_relaxed_bare_face": "each element's outermost atom lies at a depth of 0.0 Å for Na and 0.8 Å for Te", "hse06_gap_eV": 2.72, "r2scan_rvv10_gap_without_spin_orbit_coupling_eV": 2.66, "spin_orbit_coupling_included": true, "bare_ionisation_energy_eV": 4.41, "bare_electron_affinity_eV": 1.69}, "film": {"formula": "SrSe", "space_group": "Fm-3m", "lattice_lengths_A": [6.251, 6.251, 6.251], "face": "(100)", "cells_in_the_ending": 1, "outer_planes_before_relaxing": "SrSe, SrSe at 3.1 Å", "on_the_relaxed_bare_face": "each element's outermost atom lies at a depth of 0.0 Å for Se and 0.1 Å for Sr", "note": "The lattice lengths are the unstrained crystal's, and the bare levels the strained film's.", "hse06_gap_eV": 2.94, "r2scan_rvv10_gap_without_spin_orbit_coupling_eV": 2.6, "spin_orbit_coupling_included": true, "bare_ionisation_energy_eV": 4.94, "bare_electron_affinity_eV": 2.0}, "fit": "8 cells of SrSe(100) on 7 of Na₂Te(111), with [01-1] along [1-21], in 158.2 Å² and 201 atoms; the film is strained by +1.1% and +0.1% in the plane and +0.1% along its normal", "values": {"valence_offset_eV": -0.24, "conduction_offset_eV": -0.02, "work_of_separation_J_per_m2": 0.46, "shortest_distance_across_A": 2.82, "interface_dipole_eV": 0.29, "alignment": "between types I and II, as the two conduction edges are nearly level"}, "standard_errors": {}, "definitions": {"valence_offset_eV": "The film's valence edge less the substrate's.", "conduction_offset_eV": "The film's conduction edge less the substrate's.", "work_of_separation_J_per_m2": "The energy to part the interface into two relaxed slabs, with the film still strained.", "shortest_distance_across_A": "The shortest distance between an atom of the substrate and one of the film.", "interface_dipole_eV": "How far joining raises the film's levels against the substrate's, from where a common vacuum level puts them."}, "search": ["the learned potential PET-MAD, with D3's dispersion, relaxed 32 placings, and has a work of separation of 0.52 J/m² for this one", "Na₂Te ends, before relaxing and in one cell of its face, in Na, Te at 1.0 Å, Na at 2.1 Å", "SrSe ends, before relaxing and in one cell of its face, in SrSe, SrSe at 3.1 Å"], "other_endings": [], "bonding": "shortest distance across 2.82 Å (Se–Na, the film's atom first); contacts within 1.17 times their covalent radii and 0.7 Å of both atoms' shortest: Se–Na 4.4 per nm² at 2.82–3.14 Å, Sr–Na 3.8 per nm² at 3.47–3.72 Å, Sr–Te 3.8 per nm² at 3.62–3.87 Å", "structure": {"cell_A": [[0.0, 8.847, 0.0], [-17.877, -4.423, 0.0], [0.0, 0.0, 50.4]], "symbols": "Na Te Na Na Te Na Na Te Na Na Te Na Na Te Na Na Te Na Na Te Na Na Te Na Na Te Na Na Te Na Na Te Na Na Te Na Na Te Na Na Te Na Na Te Na Na Te Na Na Te Na Na Te Na Na Te Na Na Te Na Na Te Na Na Te Na Na Te Na Na Te Na Na Te Na Na Te Na Na Te Na Na Te Na Na Te Na Na Te Na Na Te Na Na Te Na Na Te Na Na Te Na Na Te Na Sr Se Sr Se Sr Se Sr Se Sr Se Sr Se Sr Se Sr Se Sr Se Sr Se Sr Se Sr Se Sr Se Sr Se Sr Se Sr Se Sr Se Sr Se Sr Se Sr Se Sr Se Sr Se Sr Se Sr Se Sr Se Sr Se Sr Se Sr Se Sr Se Sr Se Sr Se Sr Se Sr Se Sr Se Sr Se Sr Se Sr Se Sr Se Sr Se Sr Se Sr Se Sr Se Sr Se Sr Se Sr Se Sr Se Sr Se Sr Se", "substrate_atoms": 105, "positions_from_the_learned_potential_A": [[-12.77, 1.48, 6.83], [-15.32, 2.95, 7.7], [-15.32, 0.01, 8.8], [-15.33, 2.95, 10.86], [-15.32, 0.0, 11.91], [-12.77, 1.47, 12.95], [-15.32, 0.0, 15.04], [-12.77, 1.47, 16.08], [-15.32, 2.95, 17.12], [-12.77, 1.47, 19.21], [-15.32, 2.95, 20.25], [-15.32, 0.0, 21.29], [-15.33, 2.94, 23.38], [-15.33, 0.03, 24.44], [-12.61, 1.58, 25.25], [-7.66, 1.48, 6.83], [-10.21, 2.95, 7.7], [-10.21, 0.01, 8.8], [-10.22, 2.95, 10.86], [-10.22, 0.0, 11.91], [-7.66, 1.47, 12.95], [-10.22, 0.0, 15.04], [-7.66, 1.47, 16.08], [-10.22, 2.95, 17.12], [-7.66, 1.47, 19.21], [-10.22, 2.95, 20.25], [-10.19, 0.01, 21.27], [-10.23, 2.95, 23.34], [-10.06, 0.02, 24.42], [-7.42, 1.58, 25.24], [-10.21, 5.9, 6.83], [-12.77, -1.47, 7.7], [-12.76, 4.43, 8.8], [-12.77, -1.48, 10.86], [-12.77, 4.42, 11.91], [-10.22, 5.9, 12.95], [-12.77, 4.42, 15.04], [-10.22, 5.9, 16.08], [-12.77, -1.47, 17.12], [-10.22, 5.9, 19.21], [-12.77, -1.47, 20.25], [-12.78, 4.43, 21.26], [-12.77, -1.42, 23.32], [-12.83, 4.46, 24.42], [-10.38, 5.99, 25.25], [-2.55, 1.48, 6.83], [-5.1, 2.95, 7.7], [-5.1, 0.01, 8.8], [-5.11, 2.95, 10.86], [-5.11, 0.0, 11.91], [-2.55, 1.47, 12.95], [-5.11, 0.0, 15.04], [-2.55, 1.47, 16.08], [-5.11, 2.95, 17.12], [-2.55, 1.47, 19.21], [-5.11, 2.95, 20.25], [-5.08, -0.0, 21.26], [-5.15, 2.97, 23.31], [-4.96, 0.02, 24.42], [-2.41, 1.57, 25.25], [-5.11, 5.9, 6.83], [-7.66, -1.47, 7.7], [-7.65, 4.43, 8.8], [-7.67, -1.48, 10.86], [-7.66, 4.42, 11.91], [-5.11, 5.9, 12.95], [-7.66, 4.42, 15.04], [-5.11, 5.9, 16.08], [-7.66, -1.47, 17.12], [-5.11, 5.9, 19.21], [-7.66, -1.47, 20.25], [-7.69, 4.43, 21.27], [-7.64, -1.45, 23.31], [-7.82, 4.45, 24.42], [-5.36, 6.01, 25.24], [-15.32, -2.95, 6.83], [-17.87, -1.47, 7.7], [-17.87, -4.42, 8.8], [-0.0, 2.95, 10.86], [0.0, 0.0, 11.91], [-15.32, -2.95, 12.95], [0.0, 0.0, 15.04], [-15.32, -2.95, 16.08], [-17.88, -1.47, 17.12], [-15.32, -2.95, 19.21], [0.0, 2.95, 20.25], [-17.86, 4.43, 21.26], [-0.02, 3.01, 23.32], [-17.83, -4.39, 24.42], [-15.33, -2.86, 25.26], [-17.87, 1.48, 6.83], [-2.55, 7.37, 7.7], [-2.55, 4.43, 8.8], [-2.56, 7.37, 10.86], [-2.55, 4.42, 11.91], [-0.0, 5.9, 12.95], [-2.55, 4.42, 15.04], [0.0, 5.9, 16.08], [-2.55, 7.37, 17.12], [0.0, 5.9, 19.21], [-2.55, 7.37, 20.25], [-2.58, 4.42, 21.28], [-2.54, 7.38, 23.33], [-2.72, 4.44, 24.42], [-0.19, 6.01, 25.25], [-15.33, -2.54, 43.49], [-13.1, 4.1, 43.57], [-13.09, 4.1, 40.46], [-15.33, -2.54, 40.43], [-15.33, -2.54, 37.33], [-13.1, 4.09, 37.33], [-13.1, 4.09, 34.2], [-15.33, -2.54, 34.2], [-15.33, -2.56, 31.12], [-13.09, 4.1, 31.1], [-13.1, 4.11, 27.95], [-15.34, -2.56, 28.08], [-15.33, 1.88, 43.49], [-13.1, -0.33, 43.57], [-13.09, -0.33, 40.46], [-15.33, 1.88, 40.43], [-15.33, 1.88, 37.33], [-13.1, -0.33, 37.33], [-13.1, -0.33, 34.2], [-15.33, 1.88, 34.2], [-15.33, 1.91, 31.08], [-13.11, -0.33, 31.11], [-13.17, -0.36, 28.07], [-15.33, 1.91, 28.01], [-1.93, 1.88, 43.49], [-17.57, 4.1, 43.57], [-17.56, 4.1, 40.46], [-1.93, 1.88, 40.43], [-1.93, 1.88, 37.33], [-17.57, 4.09, 37.33], [-17.57, 4.09, 34.2], [-1.93, 1.88, 34.2], [-1.93, 1.87, 31.1], [-17.57, 4.1, 31.1], [-17.57, 4.11, 27.95], [-1.93, 1.87, 28.04], [-1.93, 6.31, 43.49], [-17.57, -0.33, 43.57], [-17.56, -0.33, 40.46], [-1.93, 6.31, 40.43], [-1.93, 6.3, 37.33], [-17.57, -0.33, 37.33], [-17.57, -0.33, 34.2], [-1.93, 6.3, 34.2], [-1.92, 6.32, 31.06], [-17.56, -0.34, 31.11], [-17.5, -0.36, 28.07], [-1.84, 6.31, 27.96], [-6.39, 1.88, 43.49], [-4.16, -0.33, 43.57], [-4.16, -0.33, 40.46], [-6.4, 1.88, 40.43], [-6.4, 1.88, 37.33], [-4.16, -0.33, 37.33], [-4.16, -0.33, 34.2], [-6.4, 1.88, 34.2], [-6.4, 1.88, 31.06], [-4.17, -0.33, 31.07], [-4.21, -0.32, 27.93], [-6.45, 1.88, 27.98], [-6.39, 6.31, 43.49], [-4.16, 4.1, 43.57], [-4.16, 4.1, 40.46], [-6.4, 6.31, 40.43], [-6.4, 6.3, 37.33], [-4.16, 4.09, 37.33], [-4.16, 4.09, 34.2], [-6.4, 6.3, 34.2], [-6.38, 6.3, 31.06], [-4.15, 4.09, 31.06], [-4.06, 4.08, 27.94], [-6.34, 6.3, 27.98], [-10.86, 1.88, 43.49], [-8.63, -0.33, 43.57], [-8.63, -0.33, 40.46], [-10.87, 1.88, 40.43], [-10.87, 1.88, 37.33], [-8.63, -0.33, 37.33], [-8.63, -0.33, 34.2], [-10.87, 1.88, 34.2], [-10.87, 1.9, 31.05], [-8.64, -0.33, 31.07], [-8.74, -0.34, 27.95], [-10.95, 1.89, 27.96], [-10.86, -2.54, 43.49], [-8.63, 4.1, 43.57], [-8.63, 4.1, 40.46], [-10.87, -2.54, 40.43], [-10.87, -2.54, 37.33], [-8.63, 4.09, 37.33], [-8.63, 4.09, 34.2], [-10.87, -2.54, 34.2], [-10.85, -2.55, 31.1], [-8.62, 4.09, 31.07], [-8.58, 4.1, 27.92], [-10.87, -2.55, 28.04]], "relaxed_positions_A": [[-12.77, 1.48, 6.83], [-15.32, 2.95, 7.7], [-15.32, 0.01, 8.8], [-15.33, 2.95, 10.86], [-15.32, 0.0, 11.91], [-12.77, 1.47, 12.95], [-15.32, 0.0, 15.04], [-12.77, 1.47, 16.08], [-15.32, 2.95, 17.12], [-12.77, 1.47, 19.21], [-15.32, 2.95, 20.25], [-15.32, 0.0, 21.31], [-15.33, 2.94, 23.4], [-15.33, 0.04, 24.42], [-12.6, 1.59, 25.32], [-7.66, 1.48, 6.83], [-10.21, 2.95, 7.7], [-10.21, 0.01, 8.8], [-10.22, 2.95, 10.86], [-10.22, 0.0, 11.91], [-7.66, 1.47, 12.95], [-10.22, 0.0, 15.04], [-7.66, 1.47, 16.08], [-10.22, 2.95, 17.12], [-7.66, 1.47, 19.21], [-10.22, 2.95, 20.25], [-10.19, 0.0, 21.3], [-10.24, 2.96, 23.36], [-10.07, 0.03, 24.41], [-7.43, 1.58, 25.28], [-10.21, 5.9, 6.83], [-12.77, -1.47, 7.7], [-12.76, 4.43, 8.8], [-12.77, -1.48, 10.86], [-12.77, 4.42, 11.91], [-10.22, 5.9, 12.95], [-12.77, 4.42, 15.04], [-10.22, 5.9, 16.08], [-12.77, -1.47, 17.12], [-10.22, 5.9, 19.21], [-12.77, -1.47, 20.25], [-12.78, 4.43, 21.29], [-12.77, -1.41, 23.35], [-12.83, 4.45, 24.41], [-10.37, 5.99, 25.28], [-2.55, 1.48, 6.83], [-5.1, 2.95, 7.7], [-5.1, 0.01, 8.8], [-5.11, 2.95, 10.86], [-5.11, 0.0, 11.91], [-2.55, 1.47, 12.95], [-5.11, 0.0, 15.04], [-2.55, 1.47, 16.08], [-5.11, 2.95, 17.12], [-2.55, 1.47, 19.21], [-5.11, 2.95, 20.25], [-5.08, 0.0, 21.29], [-5.15, 2.98, 23.34], [-4.97, 0.03, 24.4], [-2.42, 1.57, 25.28], [-5.11, 5.9, 6.83], [-7.66, -1.47, 7.7], [-7.65, 4.43, 8.8], [-7.67, -1.48, 10.86], [-7.66, 4.42, 11.91], [-5.11, 5.9, 12.95], [-7.66, 4.42, 15.04], [-5.11, 5.9, 16.08], [-7.66, -1.47, 17.12], [-5.11, 5.9, 19.21], [-7.66, -1.47, 20.25], [-7.69, 4.43, 21.29], [-7.63, -1.45, 23.34], [-7.81, 4.45, 24.4], [-5.35, 6.0, 25.28], [-15.32, -2.95, 6.83], [-17.87, -1.47, 7.7], [-17.87, -4.42, 8.8], [-0.0, 2.95, 10.86], [0.0, 0.0, 11.91], [-15.32, -2.95, 12.95], [0.0, 0.0, 15.04], [-15.32, -2.95, 16.08], [-17.88, -1.47, 17.12], [-15.32, -2.95, 19.21], [0.0, 2.95, 20.25], [-17.86, 4.43, 21.29], [-0.01, 3.01, 23.35], [-17.83, -4.39, 24.41], [-15.33, -2.86, 25.29], [-17.87, 1.48, 6.83], [-2.55, 7.37, 7.7], [-2.55, 4.43, 8.8], [-2.56, 7.37, 10.86], [-2.55, 4.42, 11.91], [0.0, 5.9, 12.95], [-2.55, 4.42, 15.04], [0.0, 5.9, 16.08], [-2.55, 7.37, 17.12], [0.0, 5.9, 19.21], [-2.55, 7.37, 20.25], [-2.58, 4.42, 21.3], [-2.54, 7.38, 23.36], [-2.71, 4.45, 24.41], [-0.19, 6.01, 25.32], [-15.33, -2.54, 43.52], [-13.1, 4.1, 43.6], [-13.09, 4.1, 40.49], [-15.33, -2.54, 40.47], [-15.33, -2.54, 37.36], [-13.1, 4.09, 37.36], [-13.1, 4.09, 34.23], [-15.33, -2.54, 34.23], [-15.33, -2.57, 31.17], [-13.09, 4.1, 31.12], [-13.1, 4.11, 28.01], [-15.33, -2.56, 28.09], [-15.33, 1.88, 43.52], [-13.1, -0.33, 43.6], [-13.09, -0.33, 40.49], [-15.33, 1.88, 40.47], [-15.33, 1.88, 37.36], [-13.1, -0.33, 37.36], [-13.1, -0.33, 34.23], [-15.33, 1.88, 34.23], [-15.33, 1.9, 31.12], [-13.1, -0.34, 31.14], [-13.16, -0.37, 28.13], [-15.33, 1.9, 28.02], [-1.92, 1.88, 43.52], [-17.57, 4.1, 43.6], [-17.56, 4.1, 40.49], [-1.92, 1.88, 40.47], [-1.93, 1.88, 37.36], [-17.57, 4.09, 37.36], [-17.57, 4.09, 34.23], [-1.93, 1.88, 34.23], [-1.93, 1.87, 31.14], [-17.57, 4.1, 31.12], [-17.57, 4.11, 28.01], [-1.93, 1.87, 28.05], [-1.92, 6.31, 43.52], [-17.57, -0.33, 43.6], [-17.56, -0.33, 40.49], [-1.92, 6.31, 40.47], [-1.93, 6.3, 37.36], [-17.57, -0.33, 37.36], [-17.57, -0.33, 34.23], [-1.93, 6.3, 34.23], [-1.92, 6.32, 31.1], [-17.56, -0.34, 31.14], [-17.51, -0.37, 28.13], [-1.84, 6.31, 27.97], [-6.39, 1.88, 43.52], [-4.16, -0.33, 43.6], [-4.15, -0.33, 40.49], [-6.39, 1.88, 40.47], [-6.39, 1.88, 37.36], [-4.16, -0.33, 37.36], [-4.16, -0.33, 34.23], [-6.39, 1.88, 34.23], [-6.4, 1.88, 31.1], [-4.17, -0.33, 31.09], [-4.2, -0.33, 27.98], [-6.44, 1.87, 27.99], [-6.39, 6.31, 43.52], [-4.16, 4.1, 43.6], [-4.15, 4.1, 40.49], [-6.39, 6.31, 40.47], [-6.39, 6.3, 37.36], [-4.16, 4.09, 37.36], [-4.16, 4.09, 34.23], [-6.39, 6.3, 34.23], [-6.39, 6.3, 31.1], [-4.15, 4.09, 31.09], [-4.06, 4.08, 28.01], [-6.35, 6.3, 27.99], [-10.86, 1.88, 43.52], [-8.63, -0.33, 43.6], [-8.62, -0.33, 40.49], [-10.86, 1.88, 40.47], [-10.86, 1.88, 37.36], [-8.63, -0.33, 37.36], [-8.63, -0.33, 34.23], [-10.86, 1.88, 34.23], [-10.87, 1.89, 31.1], [-8.64, -0.33, 31.09], [-8.73, -0.34, 28.01], [-10.95, 1.89, 27.97], [-10.86, -2.54, 43.52], [-8.63, 4.1, 43.6], [-8.62, 4.1, 40.49], [-10.86, -2.54, 40.47], [-10.86, -2.54, 37.36], [-8.63, 4.09, 37.36], [-8.63, 4.09, 34.23], [-10.86, -2.54, 34.23], [-10.85, -2.56, 31.14], [-8.62, 4.09, 31.09], [-8.59, 4.1, 27.98], [-10.86, -2.56, 28.05]], "largest_force_eV_per_A": 0.048}, "run_times": ["structure search with the learned potential PET-MAD and D3 (201 atoms): 287 s on 16 vCPUs (AMD EPYC).", "r²SCAN+rVV10 potentials and edges of a bulk crystal in our DFT code, 2 runs (2 to 3 atoms): 5 to 7 s each on 16 vCPUs (AMD EPYC, Intel Xeon).", "HSE06 band edges of a bulk crystal in our DFT code, 2 runs (2 to 3 atoms): 6 s each on 16 vCPUs (AMD EPYC).", "r²SCAN+rVV10 relaxation of a slab in our DFT code, 3 runs (96 to 201 atoms): 73 to 636 s each on 16 vCPUs (Intel Xeon).", "r²SCAN+rVV10 single point of a slab in our DFT code (201 atoms): 348 s on 60 vCPUs (AMD EPYC).", "r²SCAN+rVV10 single point of a slab in our DFT code, 2 runs (96 to 105 atoms): 133 to 169 s each on 16 vCPUs (Intel Xeon)."]}